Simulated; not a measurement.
{"material": "Im-3m Cs(110) on P2₁/c As₂Se₃(010)", "family": "metals on semiconductors and insulators", "design": {"substrate": "As2Se3", "film": "Cs", "fit": 1}, "method": "One abrupt interface between two stoichiometric slabs in vacuum, at 0 K, with the film strained to the substrate. Indices are on the axes of each space group's standard setting. Each crystal was relaxed beforehand in r²SCAN+rVV10 in VASP. The learned potential PET-MAD ranked its faces and endings, and with D3 chose the arrangement, and but for magnetic metals and some other magnets set the film's thinning and inner displacements and each slab's far face, which DFT holds as they are. r²SCAN+rVV10 in our DFT code (PAW, 480 eV, dipole correction) relaxed up to 6 Å on each side of the interface, and the same atoms of each slab alone, for up to three pairs of endings. The values are those of the pair with the highest work of separation less the cost of its two cuts, which is the potential's less what the bare slabs gain in DFT. Band edges are those of the unstrained bulk crystals in HSE06, plus any spin–orbit shift from r²SCAN in VASP, lined up by the atoms' potentials in each slab's middle, and followed to the interface along any field there.", "check_against_measurements": {"summary": "The barriers were compared with published measurements on 249 pairs, whatever face was measured and with a pair's two barriers related by its measured gap, and were 0.45 eV off for electrons and 0.53 for holes (root mean square), with the largest misses on wide gaps. Their differences between two substrates under one metal beat predicting none, though for electrons only narrowly without the gaps of over 5 eV, but those between two metals on one substrate didn't: they were 0.44 eV off against 0.38, though 70% of those measured at 0.2 eV or more had the right sign. The works were compared with those of 62 pairs, mostly from liquid drops on ceramics or glass and then raised by 28% (the median by which the solid metals' calculated surface energies exceed their liquids' measured surface tensions), and were 0.76 J/m² too high on average, most of all on nitrides, SiC and diamond, and their differences were worse than predicting none (1.04 against 0.54 J/m²). The dipole is unchecked. Where two metals' barriers were calculated to differ by 0.65 eV or more, the measured difference was typically a third of that, so a ranking of metals is the calculation's, and may not hold in real contacts. The 25 electron barriers that were calculated at 0.6 eV or less, with 1.5 eV or more for holes, were 0.5 eV too low on average. About a fifth of the library was added after this comparison: most of its magnets, ordered alloys and semimetals, every crystal of over 24 atoms, and those with Pr, Nd or a noble gas. Eleven electron barriers with those metals, seven of them Cr's, were then 0.77 eV off, or 0.43 without Cr on BN, which was 2.2 eV too low. Three more were stopped unfinished.", "properties": {"electron barrier": {"bar": "missed, with an error in a change of substrate of 0.63 eV, against a bar of 0.40 and 1.31 for predicting no change", "least_change_taken_as_resolved": "0.65 eV"}, "hole barrier": {"bar": "missed, with an error in a change of substrate of 0.80 eV, against a bar of 0.40 and 1.71 for predicting no change", "least_change_taken_as_resolved": "0.8 eV"}}, "failed": {"a barrier's change between two metals on one substrate": "an error of 0.44 eV, against a bar of 0.40 and 0.38 for predicting no change", "work of separation": "an error in a change of 1.04 J/m², against a bar of 0.45 and 0.54 for predicting no change"}}, "known_limit": "Against measurements of liquid metals on crystals with a gap, this method's works of separation did worse than predicting no change. They are those of ideal, clean faces, and can be many times the measured ones, above all on diamond, SiC and nitrides.", "warnings": ["Nothing tests how far the two crystals would react in time, or whether this interface could be grown. Other faces, endings or oxygen contents can give very different values."], "caution": "Some of these results are doubtful; see the notes after them.", "substrate": {"formula": "As2Se3", "space_group": "P2_1/c", "lattice_lengths_A": [4.306, 9.982, 12.828], "face": "(010)", "cells_in_the_ending": 1, "outer_planes_before_relaxing": "Se₂, As₂Se at 1.0 Å, As₂Se at 2.2 Å, Se₂ at 3.0 Å", "on_the_relaxed_bare_face": "each element's outermost atom lies at a depth of 0.0 Å for Se and 0.8 Å for As", "hse06_gap_eV": 1.96, "r2scan_rvv10_gap_without_spin_orbit_coupling_eV": 1.47, "spin_orbit_coupling_included": true, "bare_ionisation_energy_eV": 5.66, "bare_electron_affinity_eV": 3.69}, "film": {"formula": "Cs", "space_group": "Im-3m", "lattice_lengths_A": [6.161, 6.161, 6.161], "face": "(110)", "cells_in_the_ending": 1, "outer_planes_before_relaxing": "Cs, Cs at 4.4 Å", "note": "The lattice lengths are the unstrained crystal's, and the bare levels the strained film's.", "bare_work_function_eV": 2.15}, "fit": "4 cells of Cs(110) on 2 of As₂Se₃(010), with [1-10] along [100], in 104.4 Å² and 112 atoms; the film is strained by −0.9% and −1.9% in the plane and +0.7% along its normal", "values": {"electron_barrier_eV": 0.9, "hole_barrier_eV": 1.07, "work_of_separation_J_per_m2": 1.02, "shortest_distance_across_A": 3.25, "interface_dipole_eV": -2.44}, "standard_errors": {}, "definitions": {"electron_barrier_eV": "The substrate's conduction edge less the Fermi level.", "hole_barrier_eV": "The Fermi level less the substrate's valence edge.", "work_of_separation_J_per_m2": "The energy to part the interface into two relaxed slabs, with the film still strained.", "shortest_distance_across_A": "The shortest distance between an atom of the substrate and one of the film.", "interface_dipole_eV": "How far joining raises the film's levels against the substrate's, from where a common vacuum level puts them."}, "search": ["the learned potential PET-MAD, with D3's dispersion, relaxed 32 placings, and has a work of separation of 0.85 J/m² for this one", "As₂Se₃ ends, before relaxing and in one cell of its face, in Se₂, As₂Se at 1.0 Å, As₂Se at 2.2 Å, Se₂ at 3.0 Å"], "other_endings": [], "bonding": "shortest distance across 3.25 Å (Cs–As, the film's atom first); contacts within 1.17 times their covalent radii and 0.7 Å of both atoms' shortest: Cs–As 6.7 per nm² at 3.25–3.99 Å, Cs–Se 16.3 per nm² at 3.30–3.89 Å", "structure": {"cell_A": [[8.613, 0.0, 0.0], [-0.109, 12.122, 0.0], [0.0, 0.0, 48.0]], "symbols": "Se Se As As Se Se As As Se Se Se Se As As Se Se As As Se Se Se Se As As Se Se As As Se Se Se Se As As Se Se As As Se Se Se Se As As Se Se As As Se Se Se Se As As Se Se As As Se Se Se Se As As Se Se As As Se Se Se Se As As Se Se As As Se Se Se Se As As Se Se As As Se Se Se Se As As Se Se As As Se Se Cs Cs Cs Cs Cs Cs Cs Cs Cs Cs Cs Cs", "substrate_atoms": 100, "positions_from_the_learned_potential_A": [[2.31, 10.37, 6.96], [2.38, 4.96, 7.12], [3.85, 12.05, 7.81], [3.94, 3.3, 7.95], [0.33, 7.64, 8.01], [2.53, 1.57, 8.95], [1.75, 9.35, 9.04], [1.75, 6.02, 9.16], [0.17, 11.0, 9.87], [0.22, 4.33, 10.05], [4.12, 7.92, 11.95], [4.18, 1.18, 12.23], [2.62, 6.2, 12.79], [2.61, 2.86, 13.01], [1.81, 10.65, 13.06], [4.01, 4.59, 14.02], [0.4, 8.92, 14.06], [0.52, 0.13, 14.28], [1.97, 7.25, 14.85], [2.02, 1.86, 15.13], [2.17, 10.26, 16.94], [2.23, 4.88, 17.22], [3.68, 11.99, 17.78], [3.8, 3.2, 18.0], [0.18, 7.53, 18.05], [2.39, 1.47, 19.01], [1.59, 9.26, 19.06], [1.58, 5.93, 19.27], [0.02, 10.94, 19.84], [0.07, 4.2, 20.12], [4.12, 7.92, 21.93], [4.18, 1.18, 22.21], [2.62, 6.2, 22.78], [2.61, 2.86, 22.99], [1.81, 10.65, 23.04], [4.01, 4.59, 24.0], [0.4, 8.92, 24.05], [0.52, 0.13, 24.27], [1.97, 7.25, 24.83], [2.02, 1.86, 25.11], [3.62, 10.33, 27.76], [3.84, 5.29, 27.76], [5.26, 12.03, 28.01], [5.42, 3.55, 28.14], [1.88, 7.75, 29.13], [3.89, 1.71, 28.7], [3.43, 9.42, 30.02], [3.39, 6.01, 30.04], [2.38, 10.59, 31.84], [2.08, 4.49, 31.27], [6.62, 10.37, 6.96], [6.69, 4.96, 7.12], [8.16, 12.05, 7.81], [8.25, 3.3, 7.95], [4.64, 7.64, 8.01], [6.84, 1.57, 8.95], [6.05, 9.35, 9.04], [6.05, 6.02, 9.16], [4.48, 11.0, 9.87], [4.52, 4.33, 10.05], [8.43, 7.92, 11.95], [8.48, 1.18, 12.23], [6.92, 6.2, 12.79], [6.91, 2.86, 13.01], [6.11, 10.65, 13.06], [8.32, 4.59, 14.02], [4.71, 8.92, 14.06], [4.82, 0.13, 14.28], [6.28, 7.25, 14.85], [6.33, 1.86, 15.13], [6.48, 10.26, 16.94], [6.53, 4.88, 17.22], [7.99, 11.99, 17.78], [8.1, 3.2, 18.0], [4.49, 7.53, 18.05], [6.7, 1.47, 19.01], [5.9, 9.26, 19.06], [5.89, 5.93, 19.27], [4.33, 10.94, 19.84], [4.38, 4.2, 20.12], [8.43, 7.92, 21.93], [8.48, 1.18, 22.21], [6.92, 6.2, 22.78], [6.91, 2.86, 22.99], [6.11, 10.65, 23.04], [8.32, 4.59, 24.0], [4.71, 8.92, 24.05], [4.82, 0.13, 24.27], [6.28, 7.25, 24.83], [6.33, 1.86, 25.11], [8.09, 10.26, 27.3], [8.2, 5.32, 27.46], [0.95, 12.07, 27.62], [1.03, 3.44, 27.6], [6.24, 7.75, 28.88], [8.03, 1.74, 27.83], [7.71, 9.58, 29.55], [7.7, 5.96, 29.72], [6.14, 11.32, 30.25], [6.18, 4.17, 30.41], [7.55, 10.51, 41.04], [7.63, 1.42, 36.66], [0.84, 7.54, 32.43], [3.32, 1.42, 41.04], [3.29, 4.45, 36.66], [4.27, 1.6, 32.15], [7.6, 4.45, 41.04], [7.57, 7.48, 36.66], [0.44, 1.4, 31.03], [3.27, 7.48, 41.04], [3.24, 10.51, 36.66], [5.38, 7.99, 32.34]], "relaxed_positions_A": [[2.31, 10.37, 6.96], [2.38, 4.96, 7.12], [3.85, 12.05, 7.81], [3.94, 3.3, 7.95], [0.33, 7.64, 8.01], [2.53, 1.57, 8.95], [1.75, 9.35, 9.04], [1.75, 6.02, 9.16], [0.17, 11.0, 9.87], [0.22, 4.33, 10.05], [4.12, 7.92, 11.95], [4.18, 1.18, 12.23], [2.62, 6.2, 12.79], [2.61, 2.86, 13.01], [1.81, 10.65, 13.06], [4.01, 4.59, 14.02], [0.4, 8.92, 14.06], [0.52, 0.13, 14.28], [1.97, 7.25, 14.85], [2.02, 1.86, 15.13], [2.17, 10.26, 16.94], [2.23, 4.88, 17.22], [3.68, 11.99, 17.78], [3.8, 3.2, 18.0], [0.18, 7.53, 18.05], [2.39, 1.47, 19.01], [1.59, 9.26, 19.06], [1.58, 5.93, 19.27], [0.02, 10.94, 19.84], [0.07, 4.2, 20.12], [4.12, 7.92, 21.93], [4.18, 1.18, 22.21], [2.62, 6.2, 22.78], [2.61, 2.86, 22.99], [1.81, 10.65, 23.04], [4.01, 4.59, 24.0], [0.4, 8.92, 24.05], [0.52, 0.13, 24.27], [1.97, 7.25, 24.83], [2.02, 1.86, 25.11], [3.44, 10.38, 27.76], [3.77, 5.23, 28.0], [5.18, 12.04, 28.01], [5.5, 3.55, 28.13], [2.04, 7.69, 29.24], [3.89, 1.79, 28.66], [3.54, 9.46, 29.99], [3.68, 6.11, 30.22], [2.46, 10.56, 31.92], [2.63, 4.8, 31.97], [6.62, 10.37, 6.96], [6.69, 4.96, 7.12], [8.16, 12.05, 7.81], [8.25, 3.3, 7.95], [4.64, 7.64, 8.01], [6.84, 1.57, 8.95], [6.05, 9.35, 9.04], [6.05, 6.02, 9.16], [4.48, 11.0, 9.87], [4.52, 4.33, 10.05], [8.43, 7.92, 11.95], [8.48, 1.18, 12.23], [6.92, 6.2, 12.79], [6.91, 2.86, 13.01], [6.11, 10.65, 13.06], [8.32, 4.59, 14.02], [4.71, 8.92, 14.06], [4.82, 0.13, 14.28], [6.28, 7.25, 14.85], [6.33, 1.86, 15.13], [6.48, 10.26, 16.94], [6.53, 4.88, 17.22], [7.99, 11.99, 17.78], [8.1, 3.2, 18.0], [4.49, 7.53, 18.05], [6.7, 1.47, 19.01], [5.9, 9.26, 19.06], [5.89, 5.93, 19.27], [4.33, 10.94, 19.84], [4.38, 4.2, 20.12], [8.43, 7.92, 21.93], [8.48, 1.18, 22.21], [6.92, 6.2, 22.78], [6.91, 2.86, 22.99], [6.11, 10.65, 23.04], [8.32, 4.59, 24.0], [4.71, 8.92, 24.05], [4.82, 0.13, 24.27], [6.28, 7.25, 24.83], [6.33, 1.86, 25.11], [8.19, 10.29, 27.23], [8.01, 5.47, 27.31], [1.05, 12.1, 27.68], [0.8, 3.56, 27.78], [6.53, 7.81, 29.39], [7.95, 1.71, 27.98], [7.81, 9.72, 29.53], [8.49, 5.07, 29.57], [6.08, 11.46, 30.2], [6.41, 4.03, 30.38], [7.25, 10.58, 40.13], [7.33, 1.49, 35.75], [0.43, 7.58, 32.12], [3.02, 1.49, 40.13], [2.99, 4.52, 35.75], [4.42, 1.64, 32.09], [7.3, 4.52, 40.13], [7.27, 7.55, 35.75], [0.61, 1.43, 31.03], [2.97, 7.55, 40.13], [2.94, 10.59, 35.75], [5.2, 8.24, 32.51]], "largest_force_eV_per_A": 0.066}, "notes_on_the_results": {"warnings": ["The joined cell has rearranged, moving an atom of Se in As₂Se₃ by 3.2 Å and an atom of Cs in Cs by 3.7 Å, and another search could end elsewhere.", "The crystals have begun to react or mix, and the values include that. These atoms have lost at least half of their shortest bonds to their own crystal, and are bonded to the other: 3 Se of As₂Se₃ (from As to Cs)."]}, "run_times": ["structure search with the learned potential PET-MAD and D3 (112 atoms): 221 s on 16 vCPUs (Intel Xeon).", "r²SCAN+rVV10 potentials and edges of a bulk crystal in our DFT code (20 atoms): 7 s on 16 vCPUs (AMD EPYC).", "HSE06 band edges of a bulk crystal in our DFT code (20 atoms): 35 s on 16 vCPUs (AMD EPYC).", "r²SCAN+rVV10 relaxation of a slab in our DFT code, 2 runs (12 to 112 atoms): 36 to 3,668 s each on 16 vCPUs (Intel Xeon).", "r²SCAN+rVV10 relaxation of a slab in our DFT code (112 atoms): 1,383 s on 16 vCPUs (Intel Xeon).", "r²SCAN+rVV10 single point of a slab in our DFT code, 2 runs (100 to 112 atoms): 287 to 422 s each on 16 vCPUs (Intel Xeon).", "r²SCAN+rVV10 relaxation of a slab in our DFT code (100 atoms): 165 s on 16 vCPUs (Intel Xeon).", "r²SCAN+rVV10 single point of a slab in our DFT code (12 atoms): 31 s on 16 vCPUs (AMD EPYC)."]}